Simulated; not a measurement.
{"material": "R-3m Bi₂Se₃(0001) on R-3m Ge₄As₂Te₇(0001)", "family": "junctions of semiconductors and insulators", "design": {"substrate": "Ge4As2Te7", "film": "Bi2Se3", "fit": 1}, "method": "One abrupt interface between two stoichiometric slabs in vacuum, at 0 K, with the film strained to the substrate. Indices are on the axes of each space group's standard setting. Each crystal was relaxed beforehand in r²SCAN+rVV10 in VASP. The learned potential PET-MAD ranked its faces and endings, and with D3 chose the arrangement, and but for magnetic metals and some other magnets set the film's thinning and inner displacements and each slab's far face, which DFT holds as they are. r²SCAN+rVV10 in our DFT code (PAW, 480 eV, dipole correction) relaxed up to 6 Å on each side of the interface, and the same atoms of each slab alone, for up to three pairs of endings. The values are those of the pair with the highest work of separation less the cost of its two cuts, which is the potential's less what the bare slabs gain in DFT. Band edges are those of the unstrained bulk crystals in HSE06, plus any spin–orbit shift, lined up by the atoms' potentials in each slab's middle, and followed to the interface along any field there. The spin–orbit shifts of Ge₄As₂Te₇ and Bi₂Se₃ are HSE06's own, on that build. They're how far the whole zone's edges move, against the mean potential, when the coupling is turned on.", "check_against_measurements": {"summary": "The valence offsets were compared with published measurements on 103 pairs, whatever face was measured, and the conduction offsets on 40, many of them derived from measured gaps. They were 0.91 and 0.93 eV off (root mean square). Half of the valence offsets were within 0.38 eV, but 19 missed by over 1 eV, and the worst by 3.9 eV. Sorted afterwards, those with a face that is said to be made neutral by a partly filled plane, or with a warning of a field, did no better than predicting no change, and those with a gap of over 6 eV were about 1.2 eV off. The work and the dipole are unchecked. About a fifth of the library was added after this comparison: most of its magnets, ordered alloys and semimetals, every crystal of over 24 atoms, and those with Pr, Nd or a noble gas.", "properties": {"valence offset": {"bar": "missed, with a mean error in a change of 0.92 eV, against a bar of 0.35 and 1.76 for predicting no change", "least_change_taken_as_resolved": "0.95 eV"}, "conduction offset": {"bar": "missed, with a mean error in a change of 0.70 eV, against a bar of 0.35 and 1.42 for predicting no change", "least_change_taken_as_resolved": "0.95 eV"}}}, "known_limit": "Our DFT code often warns that a k-mesh, which is shifted off Γ, lacks the crystal's symmetry. For 107 bulk crystals with that warning, the HSE06 gaps were within 0.1 eV of VASP's. Its effect on the slabs is untested.", "warnings": ["Nothing tests how far the two crystals would react in time, or whether this interface could be grown. Other faces, endings or oxygen contents can give very different values."], "caution": "Some of these results are doubtful; see the notes after them.", "substrate": {"formula": "Ge4As2Te7", "space_group": "R-3m", "lattice_lengths_A": [4.142, 4.142, 70.963], "face": "(0001)", "cells_in_the_ending": 1, "outer_planes_before_relaxing": "Te, As at 1.5 Å", "on_the_relaxed_bare_face": "each element's outermost atom lies at a depth of 0.0 Å for Te, 1.5 Å for As and 5.1 Å for Ge", "hse06_gap_eV": 0.12, "r2scan_rvv10_gap_without_spin_orbit_coupling_eV": 0.11, "spin_orbit_coupling_included": true, "bare_ionisation_energy_eV": 4.48, "bare_electron_affinity_eV": 4.36}, "film": {"formula": "Bi2Se3", "space_group": "R-3m", "lattice_lengths_A": [4.148, 4.148, 29.205], "face": "(0001)", "cells_in_the_ending": 1, "outer_planes_before_relaxing": "Se, Bi at 1.6 Å", "on_the_relaxed_bare_face": "each element's outermost atom lies at a depth of 0.0 Å for Se and 1.5 Å for Bi", "note": "The lattice lengths are the unstrained crystal's, and the bare levels the strained film's.", "hse06_gap_eV": null, "r2scan_rvv10_gap_without_spin_orbit_coupling_eV": 0.57, "spin_orbit_coupling_included": true, "bare_ionisation_energy_eV": null, "bare_electron_affinity_eV": null}, "fit": "1 cell of Bi₂Se₃(0001) on 1 of Ge₄As₂Te₇(0001), with [11-20] along [1-210], in 14.9 Å² and 28 atoms; the film is strained by −0.1% and −0.1% in the plane and +0.3% along its normal", "values": {"valence_offset_eV": null, "conduction_offset_eV": null, "work_of_separation_J_per_m2": 0.33, "shortest_distance_across_A": 3.74, "interface_dipole_eV": null, "alignment": null}, "standard_errors": {"valence_offset_eV": null, "conduction_offset_eV": null, "interface_dipole_eV": null}, "definitions": {"valence_offset_eV": "The film's valence edge less the substrate's.", "conduction_offset_eV": "The film's conduction edge less the substrate's.", "work_of_separation_J_per_m2": "The energy to part the interface into two relaxed slabs, with the film still strained.", "shortest_distance_across_A": "The shortest distance between an atom of the substrate and one of the film.", "interface_dipole_eV": "How far joining raises the film's levels against the substrate's, from where a common vacuum level puts them.", "standard_errors": "Rough allowances for tied endings, a field in a slab, charge in r²SCAN's bands or a semimetal's gap on the k-mesh. They aren't statistical, and leave out the method's own error."}, "search": ["the learned potential PET-MAD, with D3's dispersion, relaxed 32 placings, and has a work of separation of 0.36 J/m² for this one", "Ge₄As₂Te₇ ends, before relaxing and in one cell of its face, in Te, As at 1.5 Å", "Bi₂Se₃ ends, before relaxing and in one cell of its face, in Se, Bi at 1.6 Å"], "other_endings": [], "bonding": "shortest distance across 3.74 Å (Se–Te, the film's atom first); contacts within 1.17 times their covalent radii and 0.7 Å of both atoms' shortest: none", "structure": {"cell_A": [[4.142, 0.0, 0.0], [-2.071, 3.587, 0.0], [0.0, 0.0, 64.0]], "symbols": "Te As Te Ge Te Ge Te Ge Te Ge Te As Te Se Bi Se Bi Se Se Bi Se Bi Se Se Bi Se Bi Se", "substrate_atoms": 13, "positions_from_the_learned_potential_A": [[0.0, 0.0, 7.02], [0.0, 2.39, 8.55], [2.08, 1.2, 10.39], [0.0, 0.0, 12.06], [0.0, 2.39, 13.85], [2.07, 1.2, 15.56], [0.0, 0.0, 17.32], [0.0, 2.39, 19.08], [2.07, 1.2, 20.8], [2.07, 3.59, 22.59], [-0.0, 2.39, 24.25], [2.07, 1.2, 26.12], [4.14, 0.0, 27.64], [0.0, 0.0, 56.98], [2.07, 1.2, 55.44], [-0.0, 2.39, 53.5], [2.06, 3.58, 51.58], [2.06, 1.19, 50.02], [-0.01, 2.39, 47.26], [2.06, 3.58, 45.7], [2.06, 1.19, 43.76], [-0.01, 2.39, 41.82], [2.06, 3.58, 40.25], [2.06, 1.19, 37.5], [-0.01, 2.39, 35.94], [2.06, 3.58, 33.98], [2.06, 1.19, 32.09], [-0.01, 2.39, 30.53]], "relaxed_positions_A": [[0.0, 0.0, 7.02], [0.0, 2.39, 8.55], [2.08, 1.2, 10.39], [0.0, 0.0, 12.06], [0.0, 2.39, 13.85], [2.07, 1.2, 15.56], [0.0, 0.0, 17.32], [0.0, 2.39, 19.08], [2.07, 1.2, 20.8], [2.07, 3.59, 22.59], [0.01, 2.38, 24.28], [2.05, 1.21, 26.12], [4.15, -0.0, 27.64], [0.01, 0.0, 57.0], [2.07, 1.2, 55.45], [0.0, 2.39, 53.52], [2.07, 3.58, 51.59], [2.07, 1.19, 50.03], [-0.0, 2.39, 47.28], [2.07, 3.58, 45.71], [2.07, 1.19, 43.77], [-0.0, 2.39, 41.83], [2.07, 3.58, 40.27], [2.07, 1.19, 37.51], [-0.0, 2.39, 35.95], [2.07, 3.58, 34.02], [2.06, 1.19, 32.09], [-0.0, 2.39, 30.52]], "largest_force_eV_per_A": 0.033}, "notes_on_the_results": {"warnings": ["Spin–orbit coupling may close or invert Ge₄As₂Te₇'s gap, so its edges may be out by a few tenths of an eV.", "Over the whole zone, and with spin–orbit coupling, HSE06 leaves Bi₂Se₃ next to no gap, so it has no band edges to line up.", "The comparison with measurements had no search of the whole zone, and took every spin–orbit shift from r²SCAN, so it doesn't test how the edges of Ge₄As₂Te₇ are found here."], "why_null": "Values of valence_offset_eV, conduction_offset_eV, interface_dipole_eV, alignment, hse06_gap_eV, bare_ionisation_energy_eV and bare_electron_affinity_eV that aren't known to be sound are left out."}, "run_times": ["structure search with the learned potential PET-MAD and D3 (28 atoms): 107 s on 16 vCPUs (AMD EPYC).", "r²SCAN+rVV10 potentials and edges of a bulk crystal in our DFT code, 2 runs (5 to 13 atoms): 8 to 10 s each on 16 vCPUs (AMD EPYC, Intel Xeon).", "HSE06 band edges of a bulk crystal in our DFT code, 2 runs (5 to 13 atoms): 9 to 43 s each on 16 vCPUs (AMD EPYC).", "r²SCAN+rVV10 relaxation of a slab in our DFT code, 3 runs (13 to 28 atoms): 31 to 69 s each on 16 vCPUs (AMD EPYC).", "r²SCAN+rVV10 single point of a slab in our DFT code, 3 runs (13 to 28 atoms): 10 to 33 s each on 16 vCPUs (AMD EPYC).", "HSE06 band edges of Ge₄As₂Te₇, at listed points and over the zone, in our DFT code (13 atoms): 103 s on 16 vCPUs (AMD EPYC).", "HSE06 band edges of Ge₄As₂Te₇ over the zone, without and with spin–orbit coupling, each started from r²SCAN, in our DFT code (13 atoms): 436 s on 16 vCPUs (Intel Xeon).", "HSE06 band edges of Bi₂Se₃, at listed points and over the zone, in our DFT code (5 atoms): 15 s on 16 vCPUs (AMD EPYC).", "HSE06 band edges of Bi₂Se₃ over the zone, without and with spin–orbit coupling, each started from r²SCAN, in our DFT code (5 atoms): 351 s on 16 vCPUs (Intel Xeon)."]}